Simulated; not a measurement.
{"formula": "CaAgAl3", "space_group": "I4mm", "property": "plasma frequency and Fermi velocity", "method": {"name": "r²SCAN", "program": "The DFT code and BoltzTraP2 26.3.1", "known_error": "In our tests on 28 metals, its plasma frequencies missed the measured ones by 13% in the median and were mostly too high, most of all in the magnets Fe and FeSn, at 1.7 and 2.6 times the measured."}, "notes": ["BoltzTraP2 interpolated the bands from 187 irreducible k-points. The sums over the Fermi surface are at 300 K, without spin–orbit coupling. The plasma frequency is Drude's, unscreened. All electrons are taken to have one mean free path λ, which isn't calculated. Correlations that make electrons heavier are left out."], "values": {"plasma_frequency_eV": 5.35, "rms_fermi_velocity_1e5_m_per_s": 7.72, "resistivity_times_mean_free_path_1e-16_ohm_m2": 14.0, "lowest_plasma_frequency_eV": 4.75, "highest_plasma_frequency_eV": 5.63, "resistivity_times_mean_free_path_along_best_axis_1e-16_ohm_m2": 13.3, "resistivity_times_mean_free_path_along_worst_axis_1e-16_ohm_m2": 15.7}, "structure": {"cell": {"a": 4.157, "c": 11.825}, "sites": [["Ca", "2a", 0, 0, 0], ["Ag", "2a", 0, 0, 0.3919], ["Al", "2a", 0, 0, 0.61], ["Al", "4b", 0, 0.5, 0.2519]], "relaxed_in": "r²SCAN", "starting_structure": "a guess, made by putting other elements into another crystal's structure, and relaxing or resizing it with learned potentials"}, "ground_state": {"method": "r²SCAN", "program": "dft", "energy_above_hull_meV_per_atom": 3, "magnetic_order": "none"}, "notes_on_the_results": {"notes": ["The plasma frequency is 5.63 eV in the ab plane and 4.75 along c, with a root mean square of 5.35. On their own k-mesh, these sums have 0.38 states per eV and atom at the Fermi level.", "The resistivity times λ is 13.3 × 10⁻¹⁶ Ω m² in the ab plane and 15.7 along c, with a harmonic mean of 14.0."]}, "run_times": {"this_property": ["r²SCAN single point with band energies, 3 runs (5 atoms, 512 k-points): from 12 s (bands at 87 k-points) to 33 s (bands at 187 k-points) on 4 vCPUs (AMD EPYC), summing to 67 s.", "BoltzTraP2, band interpolation and Boltzmann transport, 2 runs (5 atoms, 3 bands): 8 s (87 irreducible k-points) and 11 s (187 irreducible k-points) on 4 vCPUs (AMD EPYC).", "Together these used 5.7 vCPU-minutes."]}}